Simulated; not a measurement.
{"formula": "AuInCr4S8", "space_group": "F-43m", "property": "surface energy and band edges", "of": {"face": "(1 0 0)", "terminations": ["Au, with 2 S at 1.13 Å beneath it as cut", "2 S, with 2 Cr at 0.18 Å beneath it as cut"]}, "method": {"name": "r²SCAN on a slab", "program": "dft"}, "notes": ["The cut breaks 7.7 Cr–S (2.46 Å) and 3.8 Au–S (2.45 Å) bonds per nm², for the two new faces together.", "The slab's two sides differ, so its energy and stress are their means, and any pair of numbers is in the order of the terminations.", "The slab is bare and stoichiometric. A learned potential (PET-OMat) chose its cut.", "The values leave out spin–orbit coupling.", "The remaining notes are on the crystal's structure and ground state.", "r²SCAN can choose the wrong magnetic order, or give one to a crystal that really has none."], "caution": "Some of these results are doubtful; see the notes after them.", "structure": {"cell": {"a": 10.216}, "sites": [["Au", "4a", 0, 0, 0], ["In", "4c", 0.25, 0.25, 0.25], ["Cr", "16e", 0.6288, 0.6288, 0.6288], ["S", "16e", 0.3891, 0.3891, 0.3891], ["S", "16e", 0.8614, 0.8614, 0.8614]], "relaxed_in": "r²SCAN", "starting_structure": "a guess, made by putting other elements into another crystal's structure, and relaxing or resizing it with learned potentials", "slab": {"atoms": 42, "thickness_A": 15.3, "surface_cell": {"a": 7.22, "b": 7.22, "gamma": 90.0}}}, "values": {"mean_surface_energy_J_per_m2": null, "ionisation_energy_eV": null, "electron_affinity_eV": null}, "ground_state": {"method": "r²SCAN", "program": "dft", "energy_above_hull_meV_per_atom": 0, "magnetic_order": "ferromagnetic"}, "notes_on_the_results": {"notes": ["Those differ slightly, which adds to the error of any difference between the runs, and can by itself fail a check.", "As cut, the slab seems to have an electric field inside, from a polar cut or from charge that passes between its sides, and it wasn't relaxed. Another termination of this face needn't have one. Such a field tilts a slab's levels, and makes its energy depend on its thickness. So its figures are unreliable, and none is given as a value.", "The remaining notes are on the crystal's structure and ground state.", "The gap depends on the magnetic order: on the k-points of the final runs in r²SCAN, an order with opposed spins at +5.5 meV per Cr has a gap about 0.8 eV wider than the given order's.", "Without a U, the gap in r²SCAN of a compound with moments on an open d shell can be several times too narrow."], "on_the_method": {"known_error": "None applies, since it gives no value."}}, "run_times": {"this_property": ["The learned potential PET-OMat, first guess at the structure, which DFT may not use (14 atoms): 10 s on 4 vCPUs (AMD EPYC).", "The learned potential PET-OMat, screening and relaxations of candidate slabs, 3 runs (at most 96 atoms): from 60 s (1 face) to 2.4 min (7 faces) on 16 vCPUs (Intel Xeon), summing to 5.0 min.", "r²SCAN single point, 27 runs (spin-polarised): from 26 s (42 atoms, 16 k-points, cell with vacuum) to 19 min (84 atoms, 40 k-points, cell with vacuum) on 16 vCPUs, summing to 99 min.", "r²SCAN single point, 4 runs (14 atoms, spin-polarised): from 38 s (96 k-points) to 98 s (176 k-points) on 4 vCPUs (AMD EPYC), summing to 4.2 min.", "r²SCAN relaxation in a fixed cell, 8 runs (spin-polarised, cell with vacuum): from 2.0 min (56 atoms, 8 k-points, 6 steps) to 14 min (84 atoms, 15 k-points, 12 steps) on 16 vCPUs (AMD EPYC), summing to 42 min.", "r²SCAN single point with band energies, 3 runs (84 atoms, spin-polarised, cell with vacuum): from 5.5 min (8 k-points, bands at 14 k-points) to 12 min (40 k-points, bands at 17 k-points) on 16 vCPUs (AMD EPYC), summing to 28 min.", "r²SCAN single point with band energies, 2 runs (14 atoms, bands at 1 k-point, spin-polarised): 9 s (3×3×3 k-mesh) and 13 s (4×4×4 k-mesh) on 4 vCPUs (AMD EPYC).", "HSE06 single point, 4 runs (spin-polarised): from 28 s (14 atoms, 3×3×3 k-mesh) to 13 min (56 atoms, 6 k-points, cell with vacuum) on 16 vCPUs (AMD EPYC), summing to 31 min.", "PBEsol+U single point (14 atoms, 2×2×2 k-mesh, spin-polarised): 7 s on 4 vCPUs (AMD EPYC).", "HSE06 single point (14 atoms, 3×3×3 k-mesh, spin-polarised): 41 s on 16 vCPUs (AMD EPYC).", "Together these used 55 vCPU-hours.", "These runs were for 6 cuts of its faces together."]}}